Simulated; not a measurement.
{"formula": "Sc2Ni3Zn4", "space_group": "Fmmm", "property": "plasma frequency and Fermi velocity", "method": {"name": "r²SCAN", "program": "The DFT code and BoltzTraP2 26.3.1", "known_error": "In our tests on 28 metals, its plasma frequencies missed the measured ones by 13% in the median and were mostly too high, most of all in the magnets Fe and FeSn, at 1.7 and 2.6 times the measured."}, "notes": ["BoltzTraP2 interpolated the bands from 1915 irreducible k-points. The sums over the Fermi surface are at 300 K, without spin–orbit coupling. The plasma frequency is Drude's, unscreened. All electrons are taken to have one mean free path λ, which isn't calculated. Correlations that make electrons heavier are left out."], "structure": {"cell": {"a": 4.857, "b": 8.494, "c": 12.458}, "sites": [["Sc", "8i", 0, 0, 0.3831], ["Ni", "4a", 0, 0, 0], ["Ni", "8e", 0.25, 0.25, 0], ["Zn", "16m", 0, 0.1619, 0.1662]], "relaxed_in": "r²SCAN", "starting_structure": "a guess, made by putting other elements into another crystal's structure, and relaxing or resizing it with learned potentials"}, "values": {"plasma_frequency_eV": 3.68, "rms_fermi_velocity_1e5_m_per_s": 4.25, "resistivity_times_mean_free_path_1e-16_ohm_m2": 17.2, "lowest_plasma_frequency_eV": 2.59, "highest_plasma_frequency_eV": 5.05, "resistivity_times_mean_free_path_along_best_axis_1e-16_ohm_m2": 9.91, "resistivity_times_mean_free_path_along_worst_axis_1e-16_ohm_m2": 29.4}, "ground_state": {"method": "r²SCAN", "program": "dft", "energy_above_hull_meV_per_atom": 15, "magnetic_order": "none"}, "notes_on_the_results": {"notes": ["The plasma frequency is 5.05 eV along c, 2.90 along a and 2.59 along b, with a root mean square of 3.68. On their own k-mesh, these sums have 0.41 states per eV and atom at the Fermi level.", "The resistivity times λ is 9.91 × 10⁻¹⁶ Ω m² along c, 25.0 along a and 29.4 along b, with a harmonic mean of 17.2."]}, "run_times": {"this_property": ["r²SCAN single point with band energies (9 atoms, 384 k-points, bands at 120 k-points): 20 s on 4 vCPUs (AMD EPYC).", "r²SCAN single point with band energies, 7 runs (9 atoms, 384 k-points): from 8 s (bands at 320 k-points) to 25 s (bands at 957 k-points) on 16 vCPUs (AMD EPYC), summing to 2.1 min.", "BoltzTraP2, band interpolation and Boltzmann transport, 4 runs (9 atoms, 6 bands): from 7 s (120 irreducible k-points) to 39 s (1,915 irreducible k-points) on 4 vCPUs (AMD EPYC), summing to 66 s.", "Together these used 39 vCPU-minutes."]}}